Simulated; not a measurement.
{"formula": "BaBiF7", "space_group": "Pa-3", "property": "Bader charges", "method": {"name": "r²SCAN, with Bader's analysis of the density", "program": "our DFT code", "known_error": "In our tests on over 100 crystals, our DFT code's and VASP's mean charges of an element differed by 0.01 e in the median, and by about 0.3 e at most, in perchlorates, where our DFT code's match a calculation with all the electrons."}, "notes": ["A Bader charge is not an oxidation state: in a salt it's usually smaller, and in an alloy it also counts how the atoms share the space.", "Our own script averages the atoms' charges, and gives any maximum of the density on a bond between two like atoms of a non-metal or metalloid to those atoms.", "The values leave out spin–orbit coupling.", "The remaining notes are on the crystal's structure and ground state.", "The gap of a halide in r²SCAN is typically 25 to 35% too narrow, by our tests."], "values": {"mean_charges_e": {"Ba": 1.79, "Bi": 3.02, "F": -0.69}, "mean_basin_volumes_Å3": {"Ba": 23.0, "Bi": 11.2, "F": 13.2}}, "structure": {"cell": {"a": 10.051}, "sites": [["Ba", "4a", 0, 0, 0], ["Ba", "4b", 0.5, 0.5, 0.5], ["Bi", "8c", 0.2225, 0.2225, 0.2225], ["F", "8c", 0.3396, 0.3396, 0.3396], ["F", "24d", 0.0466, 0.1158, 0.2552], ["F", "24d", 0.097, 0.1268, 0.7729]], "relaxed_in": "r²SCAN", "starting_structure": "a guess, made by putting other elements into another crystal's structure, and relaxing or resizing it with learned potentials"}, "ground_state": {"method": "r²SCAN", "program": "our DFT code", "energy_above_hull_meV_per_atom": 0, "magnetic_order": "none"}, "run_times": {"this_property": ["Our DFT code, r²SCAN single point with Bader charges (72 atoms, 54 k-points): 36 s on 16 vCPUs (Intel Xeon)."]}}